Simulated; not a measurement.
{"material": "amorphous Ge₃₄Sb₁₆Te₄₂Se₈", "family": "chalcogenide glasses", "design": {"Ge": 34, "As": 0, "Sb": 16, "Si": 0, "Ga": 0, "chalcogens": {"Te": 84, "Se": 16}}, "nominal_atomic_percent": {"Ge": 34, "Sb": 16, "Te": 42.0, "Se": 8.0}, "method": "One small cell of this glass, which a learned potential quenched from the melt. r²SCAN-D3 in the DFT code relaxed the atoms without spin, in a cell whose volume the potential had set, and HSE06 was run on the result. A gap lies between a cell's highest filled and lowest empty levels at Γ. The gap without tail states leaves about four orbitals per hundred atoms out of each band. The formation energy is from the elements' crystals, with no correction. The quench is many orders of magnitude faster than any real melt's, and the glass has no hydrogen or pores, so a deposited film may be denser or lighter. This composition may crystallise or unmix when it is really melted. In tests r²SCAN-D3 lowered the potential's resting cells by 20 to 75 meV/atom, so the potential's structures are approximate.", "check_against_measurements": "None of these values has been checked against measurements.", "atoms_in_the_cell": {"Ge": 27, "Sb": 12, "Se": 6, "Te": 33}, "shows_crystalline_order": false, "formation_energy_ev_per_atom": -0.004, "r2scan_gap_ev": 0.62, "r2scan_gap_without_tail_states_ev": 1.087, "hse06_gap_ev": 0.876, "hse06_gap_without_tail_states_ev": 1.383, "relaxation": {"converged": true, "steps": 17, "energy_change_ev": -2.614, "largest_force_left_ev_per_angstrom": 0.06}, "structure_from_the_learned_potential": {"cubic_cell_side_angstrom": 13.486, "positions_angstrom": {"Ge": [[6.586, 3.039, 1.971], [13.064, 3.152, 5.017], [4.538, 6.588, 6.193], [0.218, 0.846, 10.362], [2.54, 4.264, 2.843], [12.083, 4.354, 11.117], [5.658, 0.65, 9.088], [4.031, 0.768, 4.984], [9.7, 7.28, 0.29], [0.505, 8.658, 2.936], [10.097, 0.7, 3.625], [9.327, 0.816, 11.386], [12.752, 11.3, 4.408], [6.483, 10.015, 4.67], [2.22, 11.958, 2.754], [5.131, 9.991, 8.771], [13.345, 2.303, 8.368], [10.019, 5.419, 12.169], [2.942, 9.058, 9.878], [0.926, 5.032, 11.953], [2.374, 8.652, 13.333], [10.911, 3.58, 6.333], [2.745, 4.477, 6.496], [2.927, 8.502, 3.461], [12.448, 4.826, 8.66], [6.382, 7.755, 11.862], [13.078, 6.756, 1.593]], "Sb": [[0.832, 1.287, 0.264], [6.312, 0.3, 1.721], [10.492, 9.747, 13.096], [7.804, 0.902, 7.481], [6.732, 3.512, 6.845], [7.989, 7.279, 7.028], [12.972, 11.671, 10.673], [6.523, 3.381, 11.692], [9.247, 9.554, 10.474], [0.835, 8.463, 8.127], [8.106, 10.644, 0.994], [10.205, 12.069, 5.28]], "Se": [[1.549, 11.929, 5.05], [1.365, 2.143, 6.446], [11.923, 1.949, 11.686], [12.758, 8.944, 4.945], [4.904, 3.693, 0.312], [5.743, 6.784, 8.281]], "Te": [[11.346, 1.063, 7.188], [0.384, 4.102, 1.021], [9.094, 3.021, 4.365], [2.372, 10.882, 11.681], [10.686, 6.373, 2.482], [1.594, 5.441, 8.801], [12.639, 1.211, 3.206], [7.595, 10.09, 7.247], [13.307, 7.581, 12.543], [11.713, 7.525, 8.938], [9.106, 9.957, 3.592], [3.849, 6.462, 2.102], [6.523, 13.131, 4.506], [3.794, 7.068, 11.49], [3.078, 0.898, 2.199], [2.335, 2.014, 11.441], [3.434, 8.994, 6.05], [4.02, 12.374, 8.184], [6.544, 10.383, 11.267], [13.395, 11.029, 1.692], [10.072, 12.209, 9.671], [0.168, 11.293, 8.023], [4.972, 3.3, 4.521], [8.18, 6.29, 10.472], [4.598, 3.07, 8.761], [8.874, 2.715, 9.436], [4.238, 10.384, 2.144], [6.27, 0.476, 11.675], [7.111, 7.449, 0.885], [0.9, 5.524, 4.649], [6.67, 7.003, 4.53], [9.218, 13.42, 1.222], [8.828, 3.398, 13.427]]}}, "structure_relaxed_by_dft": {"cubic_cell_side_angstrom": 13.486, "positions_angstrom": {"Ge": [[6.407, 3.189, 2.499], [12.956, 3.178, 5.147], [4.571, 6.449, 5.593], [13.385, 0.726, 10.325], [2.518, 4.303, 2.736], [12.076, 4.4, 11.203], [5.63, 0.999, 9.132], [4.372, 13.214, 5.389], [9.668, 7.339, 0.222], [0.24, 9.068, 2.794], [10.455, 0.656, 3.482], [9.235, 0.876, 11.509], [12.915, 11.491, 5.375], [7.068, 9.624, 4.81], [2.241, 12.194, 2.541], [5.283, 9.65, 8.297], [12.966, 2.396, 8.532], [9.875, 5.433, 12.145], [3.058, 8.933, 9.559], [0.875, 5.09, 12.158], [2.398, 8.774, 13.225], [10.655, 3.64, 6.173], [2.51, 4.376, 6.739], [2.713, 8.807, 3.236], [12.054, 4.816, 8.712], [6.254, 7.737, 11.827], [13.217, 6.802, 1.848]], "Sb": [[0.757, 1.309, 0.226], [6.499, 0.362, 2.098], [10.381, 9.83, 13.041], [7.853, 0.979, 7.719], [6.637, 3.393, 6.622], [8.012, 6.652, 7.092], [12.811, 11.272, 10.391], [6.397, 3.399, 11.951], [9.137, 9.66, 10.336], [0.881, 8.371, 7.912], [8.171, 10.656, 1.076], [10.151, 12.182, 5.269]], "Se": [[1.897, 12.247, 4.938], [1.131, 2.161, 6.737], [11.828, 1.924, 11.858], [12.797, 9.103, 4.99], [4.827, 3.603, 0.587], [5.544, 6.971, 8.026]], "Te": [[11.068, 1.143, 7.107], [0.275, 4.07, 1.131], [9.237, 2.86, 4.011], [2.35, 10.8, 11.286], [10.646, 6.495, 2.434], [1.184, 5.531, 8.817], [13.011, 1.225, 3.341], [8.759, 9.379, 7.022], [13.373, 7.582, 12.782], [12.058, 8.38, 9.598], [9.49, 9.882, 3.511], [3.682, 6.686, 2.092], [7.015, 12.797, 4.797], [3.686, 6.963, 11.42], [3.104, 1.035, 1.925], [2.211, 1.62, 11.329], [3.449, 8.9, 5.733], [4.055, 12.751, 8.06], [6.299, 10.256, 10.93], [0.056, 11.368, 1.363], [9.952, 12.284, 9.59], [0.556, 11.587, 7.864], [4.682, 2.515, 4.815], [7.95, 6.256, 10.44], [4.724, 3.474, 8.803], [8.767, 2.837, 9.657], [4.197, 10.604, 2.012], [6.097, 0.528, 11.701], [7.073, 7.441, 0.847], [0.834, 5.411, 4.658], [7.085, 6.727, 4.382], [9.243, 0.002, 1.199], [8.755, 3.489, 0.11]]}}, "run_times": ["a learned potential's quench at 0.5 K/ps in LAMMPS, 4 melts to a run, 4 runs (400 atoms): 5,956 to 7,638 s each on 4 vCPUs (AMD EPYC).", "a learned potential's quench of 6 small cells in LAMMPS (78 atoms): 205 s on 4 vCPUs (AMD EPYC).", "r²SCAN-D3 relaxation, 6 runs (76 to 84 atoms): 133 to 515 s each on 16 vCPUs (AMD EPYC, Intel Xeon).", "r²SCAN-D3 single point, 6 runs (76 to 84 atoms): 9 to 28 s each on 16 vCPUs (AMD EPYC, Intel Xeon).", "HSE06 single point, 6 runs (76 to 84 atoms): 25 to 77 s each on 16 vCPUs (AMD EPYC, Intel Xeon)."]}